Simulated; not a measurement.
{"formula": "Y3AgSiSe7", "space_group": "P6_3", "property": "Bader charges", "method": {"name": "r²SCAN, with Bader's analysis of the density", "program": "our DFT code", "known_error": "In our tests on over 100 crystals, our DFT code's and VASP's mean charges of an element differed by 0.01 e in the median, and by about 0.3 e at most, in perchlorates, where our DFT code's match a calculation with all the electrons."}, "notes": ["Sites are numbered by element in the order of the structure's list, and are given only where an element's atoms differ by 0.05 e or more.", "A Bader charge is not an oxidation state: in a salt it's usually smaller, and in an alloy it also counts how the atoms share the space.", "Our own script averages the atoms' charges, and gives any maximum of the density on a bond between two like atoms of a non-metal or metalloid to those atoms.", "The remaining notes are on the crystal's structure and ground state.", "r²SCAN puts Cu's and Ag's filled d levels too high, so such a compound's gap is typically 0.6 to 1.1 eV too narrow, and can close."], "values": {"mean_charges_e": {"Ag": 0.12, "Y": 1.98, "Si": 2.22, "Se": -1.19}, "charges_of_unlike_sites_e": {"Se1": -1.25, "Se2": -1.13, "Se3": -1.22}, "mean_basin_volumes_Å3": {"Ag": 18.8, "Y": 15.7, "Si": 7.8, "Se": 30.0}}, "structure": {"cell": {"a": 10.473, "c": 5.973}, "sites": [["Ag", "2a", 0, 0, 0], ["Y", "6c", 0.1333, 0.359, 0.0729], ["Si", "2b", "1/3", "2/3", 0.6674], ["Se", "2b", "1/3", "2/3", 0.2905], ["Se", "6c", 0.1049, 0.2746, 0.543], ["Se", "6c", 0.1044, 0.5813, 0.8213]], "relaxed_in": "r²SCAN", "starting_structure": "a guess, made by putting other elements into another crystal's structure, and relaxing or resizing it with learned potentials"}, "ground_state": {"method": "r²SCAN", "program": "our DFT code", "energy_above_hull_meV_per_atom": 27, "magnetic_order": "none"}, "run_times": {"this_property": ["Our DFT code, r²SCAN single point with Bader charges (24 atoms, 112 k-points): 31 s on 16 vCPUs (AMD EPYC)."]}}